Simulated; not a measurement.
{"subject": "Diffusion of Ga along the Σ3 (111)[1-10] symmetric tilt boundary of Cu (fcc)", "series": ["Solutes and the host's own atoms diffusing along the Σ3 (111)[1-10] symmetric tilt boundary of Cu (fcc), in which the moving element changes", "Diffusion of Ga along grain boundaries of Cu (fcc), in which the boundary changes", "Diffusion of Ga along the Σ3 (111)[1-10] symmetric tilt boundary of metals, in which the host changes"], "method": "Plane-wave PAW r²SCAN, at a cutoff of 450 eV, with no spin–orbit coupling, zero-point energy, tunnelling or entropy. The periodic cell has 144 sites and one defect, 8.8 Å from its images. Its size is fixed, as are the atoms at its second boundary, 12.4 Å away. The perfect crystal's cell has 108 sites, and meshes that are about as dense. A learned potential proposed the defect's forms and the hops between them, some of several atoms at once, within about 4.5 Å of the boundary. An optimiser of ours then relaxed on r²SCAN's forces the forms that might be lowest, and the forms and saddles of the lowest routes, aiming at 0.03 eV/Å, on 6 k-points and with a Gaussian smearing of 0.25 eV. Those runs had no spin. Hops in which atoms pass from site to site in a ring round the cell were left out. Each relaxed hop was traced from end to end, in steps that move no atom by more than about 1 Å, so a short one may have no points but its ends and its top. No frequencies were calculated. Each energy is a single point on 35 k-points, with a search for lower electronic states, extrapolated from a smearing of 0.15 eV. There the program solves a few k-points and interpolates to the rest, and the search's trials take a coarser mesh. The other methods are such single points on r²SCAN's deciding structures, on 35 k-points, scaled to their own volume of Cu: PBEsol (360 eV, lengths × 0.9964) and RPBE (360 eV, lengths × 1.0269). Lengths, charges and moments are r²SCAN's. A route is a chain of hops that carries Ga on without end, at least partly along the named direction, and its migration barrier is its highest point over that defect's lowest form. A guest and its vacancy or extra atom travel together, within about half the cell's width, so routes on which they part are left out. Each activation energy counts from the lowest state in its own cell, so where the boundary binds the mover it can have a higher one than the crystal and still carry more. An activation energy adds the cost of forming that defect from the lowest state of Ga in the same cell, with the host's atoms taken from or given to the perfect crystal.", "known_errors": "In random cases without a gap, a second search, twice as hard and on another potential, changed the easiest direction's value by 0.03 eV on average (2% of the mean value), and by over 0.1 eV in 4 of 32, and the other direction's by 0.02 eV on average (1% of the mean value), and by over 0.1 eV in 3 of 32. In tests, mostly of metals' grain boundaries, a new search in a cell of about twice the area changed the easiest direction's value by 0.15 eV on average (8% of the mean value), and by over 0.1 eV in 7 of 12, and the other direction's by 0.13 eV on average (6% of the mean value), and by over 0.1 eV in 3 of 11. One ordered boundary or interface at 0 K isn't a real one, which is more disordered and has many routes.", "lab_check": "This sort missed its lab check, of activation energies in metals. Differences between guests in one metal were off by 0.41 eV, or 148% of their measured size. Differences between metals' self-diffusion were off by 0.50 eV, or 54% of their measured size. Most guests' measurements are of the triple product, which includes segregation, and were compared with the route's top over the guest in the perfect crystal. The median of three of our higher-energy boundaries stood for a polycrystal. Each was taken in its easiest direction, though a real polycrystal needs the harder ones too.", "clean_boundary": {"method": "r²SCAN", "crystal": "fcc", "sigma": 3, "disorientation_deg": 60.0, "energy_J_m2": 0.024, "excess_volume_A": -0.0, "work_of_separation_J_m2": 3.15, "roomiest_hole_radius_A": 1.79, "roomiest_hole_radius_in_the_bulk_A": 1.79, "repeat_in_coincidence_cells": 1, "found_by": "A search of 3,379 trials on interatomic potentials, ranked by the learned PET-MAD, varied the grains' slide, the boundary's number of atoms and its repeat, at the crystal's composition. r²SCAN relaxed the lowest candidates, and this is the lowest of those that ended soundly, or the simplest that ties with it."}, "in_the_perfect_crystal": [{"defect": "Ga on a site", "searched": {"PET-MAD": {"starts": 5, "forms": 1}, "r²SCAN": {"forms": 1}}, "forms": [{"form": "A", "Ga": {"neighbours_A": {"Cu": [2.55, 2.55, 2.55, 2.55, 2.55, 2.55, 2.55, 2.55, 2.55, 2.55, 2.55, 2.55]}, "next_atom_beyond_those_A": 3.59, "Voronoi_volume_A3": 11.7, "from_the_nearest_Cu_site_A": 0.0, "Bader_charge_e": 0.27}, "over_the_lowest_form_eV": {"r²SCAN": 0.0}}], "lowest_form_over_the_lowest_state_of_Ga_here_eV": {"r²SCAN": 0.0, "PBEsol": 0.0, "RPBE": 0.0}}, {"defect": "Ga in place of Cu, with one Cu vacancy", "searched": {"PET-MAD": {"starts": 20, "forms": 8, "paths": 22}, "r²SCAN": {"forms": 4, "paths": 2, "further_tops_looked_at": 4}}, "forms": [{"form": "A", "Ga": {"neighbours_A": {"Cu": [2.5, 2.5, 2.5, 2.5, 2.54, 2.54, 2.58, 2.58, 2.58, 2.58, 2.61]}, "next_atom_beyond_those_A": 3.5, "Voronoi_volume_A3": 12.6, "from_the_nearest_Cu_site_A": 0.08, "Bader_charge_e": 0.27}, "emptiest_Cu_site_before_it_was_emptied": {"neighbours_A": {"Cu": [2.53, 2.53, 2.53, 2.53, 2.53, 2.53, 2.53, 2.53, 2.53, 2.53, 2.53, 2.53]}, "next_atom_beyond_those_A": 3.58, "Voronoi_volume_A3": 11.4}, "nearest_atom_to_that_site_now_A": 2.45, "Ga_to_that_A": 2.45, "over_the_lowest_form_eV": {"r²SCAN": 0.0}}, {"form": "B", "Ga": {"neighbours_A": {"Cu": [2.54, 2.55, 2.55, 2.55, 2.55, 2.55, 2.55, 2.55, 2.55, 2.55, 2.56, 2.56]}, "next_atom_beyond_those_A": 3.57, "Voronoi_volume_A3": 11.7, "from_the_nearest_Cu_site_A": 0.02, "Bader_charge_e": 0.27}, "emptiest_Cu_site_before_it_was_emptied": {"neighbours_A": {"Cu": [2.53, 2.53, 2.53, 2.53, 2.53, 2.53, 2.53, 2.53, 2.53, 2.53, 2.53, 2.53]}, "next_atom_beyond_those_A": 3.58, "Voronoi_volume_A3": 11.4}, "nearest_atom_to_that_site_now_A": 2.48, "Ga_to_that_A": 4.37, "over_the_lowest_form_eV": {"r²SCAN": 0.13}}], "lowest_form_over_the_lowest_state_of_Ga_here_eV": {"r²SCAN": 1.04, "PBEsol": 1.13, "RPBE": 0.9}, "main_hops": [{"hop": 1, "between_forms": ["A", "A"], "atoms_that_move_A": [["Ga", 2.37]], "Ga_at_the_top": {"neighbours_A": {"Cu": [2.34, 2.34, 2.34, 2.34, 2.74, 2.74, 2.75, 2.75]}, "next_atom_beyond_those_A": 3.32, "Voronoi_volume_A3": 14.6, "Bader_charge_e": 0.36}, "top_over_its_two_ends_eV": {"r²SCAN": [0.57, 0.57]}, "top_over_the_lowest_form_eV": {"r²SCAN": 0.57}}, {"hop": 2, "between_forms": ["A", "B"], "atoms_that_move_A": [["Cu", 2.46]], "Cu_at_the_top": {"neighbours_A": {"Cu": [2.33, 2.34, 2.34, 2.34, 2.71, 2.72, 2.72, 2.74]}, "next_atom_beyond_those_A": 3.26, "Voronoi_volume_A3": 14.4, "Bader_charge_e": 0.08}, "top_over_its_two_ends_eV": {"r²SCAN": [0.83, 0.71]}, "top_over_the_lowest_form_eV": {"r²SCAN": 0.83}}], "lowest_route_in_any_direction": {"hops_in_a_repeat": 7, "repeat_A": 2.53, "highest_hop": 2, "migration_barrier_eV": {"r²SCAN": 0.83, "PBEsol": 0.84, "RPBE": 0.71}}}, {"defect": "Ga as an interstitial, or on a site beside an interstitial Cu atom", "not_calculated": "The learned potential put this defect's forms, and any routes that it found, over 1 eV above another's."}], "at_the_boundary": [{"defect": "Ga on a site", "searched": {"PET-MAD": {"starts": 15, "forms": 3}, "r²SCAN": {"forms": 3}}, "forms": [{"form": "A", "Ga": {"height_A": 0.0, "neighbours_A": {"Cu": [2.54, 2.55, 2.55, 2.55, 2.55, 2.55, 2.55, 2.55, 2.55, 2.55, 2.55, 2.55]}, "next_atom_beyond_those_A": 3.58, "Voronoi_volume_A3": 11.7, "from_the_nearest_Cu_site_A": 0.02, "Bader_charge_e": 0.27}, "over_the_lowest_form_eV": {"r²SCAN": 0.0}}, {"form": "B", "Ga": {"height_A": 2.06, "neighbours_A": {"Cu": [2.54, 2.54, 2.54, 2.55, 2.55, 2.55, 2.55, 2.55, 2.55, 2.55, 2.55, 2.55]}, "next_atom_beyond_those_A": 3.58, "Voronoi_volume_A3": 11.7, "from_the_nearest_Cu_site_A": 0.01, "Bader_charge_e": 0.27}, "over_the_lowest_form_eV": {"r²SCAN": 0.02}}, {"form": "C", "Ga": {"height_A": 4.12, "neighbours_A": {"Cu": [2.54, 2.55, 2.55, 2.55, 2.55, 2.55, 2.55, 2.55, 2.55, 2.55, 2.55, 2.55]}, "next_atom_beyond_those_A": 3.58, "Voronoi_volume_A3": 11.7, "from_the_nearest_Cu_site_A": 0.01, "Bader_charge_e": 0.27}, "over_the_lowest_form_eV": {"r²SCAN": 0.05}}], "lowest_form_over_the_lowest_state_of_Ga_here_eV": {"r²SCAN": 0.0, "PBEsol": 0.0, "RPBE": 0.0}}, {"defect": "Ga in place of Cu, with one Cu vacancy", "searched": {"PET-MAD": {"starts": 59, "forms": 31, "paths": 107}, "r²SCAN": {"forms": 9, "paths": 4, "further_tops_looked_at": 22}}, "forms": [{"form": "A", "Ga": {"height_A": 0.07, "neighbours_A": {"Cu": [2.5, 2.5, 2.5, 2.51, 2.54, 2.54, 2.57, 2.57, 2.58, 2.6, 2.61]}, "next_atom_beyond_those_A": 3.51, "Voronoi_volume_A3": 12.7, "from_the_nearest_Cu_site_A": 0.08, "Bader_charge_e": 0.27}, "emptiest_Cu_site_before_it_was_emptied": {"height_A": 2.07, "neighbours_A": {"Cu": [2.53, 2.53, 2.53, 2.53, 2.53, 2.53, 2.53, 2.53, 2.53, 2.53, 2.53, 2.53]}, "next_atom_beyond_those_A": 3.57, "Voronoi_volume_A3": 11.4}, "nearest_atom_to_that_site_now_A": 2.45, "Ga_to_that_A": 2.45, "over_the_lowest_form_eV": {"r²SCAN": 0.0}}, {"form": "B", "Ga": {"height_A": 0.0, "neighbours_A": {"Cu": [2.5, 2.5, 2.5, 2.51, 2.54, 2.54, 2.57, 2.57, 2.58, 2.59, 2.61]}, "next_atom_beyond_those_A": 3.51, "Voronoi_volume_A3": 12.6, "from_the_nearest_Cu_site_A": 0.06, "Bader_charge_e": 0.27}, "emptiest_Cu_site_before_it_was_emptied": {"height_A": 0.0, "neighbours_A": {"Cu": [2.53, 2.53, 2.53, 2.53, 2.53, 2.53, 2.53, 2.53, 2.53, 2.53, 2.53, 2.53]}, "next_atom_beyond_those_A": 3.58, "Voronoi_volume_A3": 11.4}, "nearest_atom_to_that_site_now_A": 2.47, "Ga_to_that_A": 2.47, "over_the_lowest_form_eV": {"r²SCAN": 0.0}}, {"form": "C", "Ga": {"height_A": 1.99, "neighbours_A": {"Cu": [2.5, 2.5, 2.5, 2.5, 2.54, 2.54, 2.58, 2.58, 2.58, 2.58, 2.62]}, "next_atom_beyond_those_A": 3.5, "Voronoi_volume_A3": 12.7, "from_the_nearest_Cu_site_A": 0.1, "Bader_charge_e": 0.27}, "emptiest_Cu_site_before_it_was_emptied": {"height_A": 0.0, "neighbours_A": {"Cu": [2.53, 2.53, 2.53, 2.53, 2.53, 2.53, 2.53, 2.53, 2.53, 2.53, 2.53, 2.53]}, "next_atom_beyond_those_A": 3.58, "Voronoi_volume_A3": 11.4}, "nearest_atom_to_that_site_now_A": 2.44, "Ga_to_that_A": 2.44, "over_the_lowest_form_eV": {"r²SCAN": 0.02}}, {"form": "D", "Ga": {"height_A": 0.0, "neighbours_A": {"Cu": [2.54, 2.54, 2.54, 2.55, 2.55, 2.55, 2.55, 2.55, 2.56, 2.56, 2.56, 2.56]}, "next_atom_beyond_those_A": 3.58, "Voronoi_volume_A3": 11.7, "from_the_nearest_Cu_site_A": 0.02, "Bader_charge_e": 0.27}, "emptiest_Cu_site_before_it_was_emptied": {"height_A": 0.0, "neighbours_A": {"Cu": [2.53, 2.53, 2.53, 2.53, 2.53, 2.53, 2.53, 2.53, 2.53, 2.53, 2.53, 2.53]}, "next_atom_beyond_those_A": 3.58, "Voronoi_volume_A3": 11.4}, "nearest_atom_to_that_site_now_A": 2.48, "Ga_to_that_A": 4.37, "over_the_lowest_form_eV": {"r²SCAN": 0.14}}], "lowest_form_over_the_lowest_state_of_Ga_here_eV": {"r²SCAN": 1.04, "PBEsol": 1.13, "RPBE": 0.89}, "main_hops": [{"hop": 1, "between_forms": ["B", "B"], "atoms_that_move_A": [["Ga", 2.41]], "Ga_at_the_top": {"height_A": 0.0, "neighbours_A": {"Cu": [2.29, 2.36, 2.36, 2.37, 2.69, 2.7, 2.7, 2.7]}, "next_atom_beyond_those_A": 3.25, "Voronoi_volume_A3": 14.5, "Bader_charge_e": 0.36}, "top_over_its_two_ends_eV": {"r²SCAN": [0.56, 0.56]}, "top_over_the_lowest_form_eV": {"r²SCAN": 0.57}}, {"hop": 2, "between_forms": ["B", "one that isn't listed"], "atoms_that_move_A": [["Cu", 2.45]], "Cu_at_the_top": {"height_A": 0.0, "neighbours_A": {"Cu": [2.27, 2.35, 2.36, 2.38, 2.66, 2.66, 2.68, 2.69]}, "next_atom_beyond_those_A": 3.2, "Voronoi_volume_A3": 14.2, "Bader_charge_e": 0.07}, "top_over_the_lowest_form_eV": {"r²SCAN": 0.79}}, {"hop": 3, "between_forms": ["B", "B"], "atoms_that_move_A": [["Cu", 2.54]], "Cu_at_the_top": {"height_A": 0.0, "neighbours_A": {"Cu": [2.26, 2.37, 2.37, 2.66, 2.66, 2.66, 2.66], "Ga": [2.38]}, "next_atom_beyond_those_A": 3.2, "Voronoi_volume_A3": 14.3, "Bader_charge_e": 0.03}, "top_over_its_two_ends_eV": {"r²SCAN": [0.8, 0.8]}, "top_over_the_lowest_form_eV": {"r²SCAN": 0.81}}, {"hop": 4, "between_forms": ["B", "D"], "atoms_that_move_A": [["Cu", 2.46]], "Cu_at_the_top": {"height_A": 0.0, "neighbours_A": {"Cu": [2.28, 2.36, 2.36, 2.38, 2.66, 2.66, 2.69, 2.69]}, "next_atom_beyond_those_A": 3.16, "Voronoi_volume_A3": 14.3, "Bader_charge_e": 0.07}, "top_over_its_two_ends_eV": {"r²SCAN": [0.81, 0.67]}, "top_over_the_lowest_form_eV": {"r²SCAN": 0.81}}], "lowest_route_along_[1-10]": {"hops_in_a_repeat": 9, "repeat_A": {"[1-10]": 1.27, "[11-2]": 2.19}, "highest_hop": 4, "migration_barrier_eV": {"r²SCAN": 0.81, "PBEsol": 0.82, "RPBE": 0.69}}, "lowest_route_along_[11-2]": {"hops_in_a_repeat": 9, "repeat_A": {"[1-10]": 1.27, "[11-2]": 2.19}, "highest_hop": 4, "migration_barrier_eV": {"r²SCAN": 0.81, "PBEsol": 0.82, "RPBE": 0.69}}}, {"defect": "Ga as an interstitial, or on a site beside an interstitial Cu atom", "not_calculated": "The learned potential put this defect's forms, and any routes that it found, over 1 eV above another's."}], "result": {"in the perfect crystal": {"carried_in_r²SCAN_by": "Ga in place of Cu, with one Cu vacancy", "activation_energy_eV": {"r²SCAN": 1.87, "PBEsol": 1.97, "RPBE": 1.61}}, "along [1-10]": {"carried_in_r²SCAN_by": "Ga in place of Cu, with one Cu vacancy", "activation_energy_eV": {"r²SCAN": 1.85, "PBEsol": 1.95, "RPBE": 1.58}}, "along [11-2]": {"carried_in_r²SCAN_by": "Ga in place of Cu, with one Cu vacancy", "activation_energy_eV": {"r²SCAN": 1.85, "PBEsol": 1.95, "RPBE": 1.58}}, "segregation_energy_eV_negative_if_bound": {"r²SCAN": 0.0, "PBEsol": 0.0, "RPBE": 0.0}, "easiest_top_over_the_lowest_state_in_the_perfect_crystal_eV": {"r²SCAN": 1.85, "PBEsol": 1.95, "RPBE": 1.59}, "easiest_direction_less_the_perfect_crystal_eV": {"r²SCAN": -0.02, "PBEsol": -0.02, "RPBE": -0.03}, "agreement": "In r²SCAN, PBEsol and RPBE the difference is within 0.05 eV of zero.", "with_the_segregation_energy_counted": {"about": "That difference plus the segregation energy is the change in the activation energy of the flux of Ga, while it's dilute and in equilibrium with the perfect crystal. A strongly bound one soon fills its sites, and then gains less.", "easiest_direction_less_the_perfect_crystal_eV": {"r²SCAN": -0.02, "PBEsol": -0.02, "RPBE": -0.02}, "agreement": "In r²SCAN, PBEsol and RPBE the difference is within 0.05 eV of zero."}, "log10_rates": {"about": "The common logarithm of (kT/h) exp(−E/kT), per second, with that activation energy as E. The prefactor is assumed, and entropies and correlation are left out, so it may be off by a few powers of ten.", "at_100_C": {"easiest direction": {"r²SCAN": -12.1, "PBEsol": -13.4, "RPBE": -8.4, "spread": 5.0}, "perfect crystal": {"r²SCAN": -12.4, "PBEsol": -13.7, "RPBE": -8.9, "spread": 4.8}}, "at_400_C": {"easiest direction": {"r²SCAN": -0.7, "PBEsol": -1.5, "RPBE": 1.3, "spread": 2.8}, "perfect crystal": {"r²SCAN": -0.9, "PBEsol": -1.6, "RPBE": 1.1, "spread": 2.7}}}}, "structures": {"of": "Ga in place of Cu, with one Cu vacancy, at the boundary, relaxed in r²SCAN", "cell_A": [[7.5851, -4.3793, 0.0], [7.5851, 4.3793, 0.0], [0.0, 0.0, 24.7719]], "boundary_at_z_A": 12.39, "symbols": "Cu Cu Cu Cu Cu Cu Cu Cu Cu Cu Cu Cu Cu Cu Cu Cu Cu Cu Cu Cu Cu Cu Cu Cu Cu Cu Cu Cu Cu Cu Cu Cu Cu Cu Cu Cu Cu Cu Cu Cu Cu Cu Cu Cu Cu Cu Cu Cu Cu Cu Cu Cu Cu Cu Cu Cu Cu Cu Cu Cu Cu Cu Cu Cu Cu Cu Cu Cu Cu Cu Cu Cu Cu Cu Cu Cu Cu Cu Cu Cu Cu Cu Cu Cu Cu Cu Cu Cu Cu Cu Cu Cu Cu Cu Cu Cu Cu Cu Cu Cu Cu Cu Cu Cu Cu Cu Cu Cu Cu Cu Cu Cu Cu Cu Cu Cu Cu Cu Cu Cu Cu Cu Cu Cu Cu Cu Cu Cu Cu Cu Cu Cu Cu Cu Cu Cu Cu Cu Cu Cu Cu Cu Ga", "lowest_form_A": [[1.26, 0.0, 0.0], [3.79, -0.0, 0.0], [5.06, 2.19, 0.0], [5.06, -2.19, 0.0], [6.32, -0.0, 0.0], [7.58, 2.19, 0.0], [7.58, -2.19, 0.0], [8.85, 0.0, 0.0], [10.11, 2.19, 0.0], [10.11, -2.19, 0.0], [11.38, -0.0, 0.0], [13.91, -0.0, 0.0], [1.26, 1.46, 2.07], [2.52, 0.73, 4.14], [1.25, 0.0, 6.2], [1.27, 1.45, 8.27], [2.53, 0.74, 14.45], [1.26, 1.46, 16.51], [1.26, 0.0, 18.58], [2.53, 0.73, 20.64], [1.26, 1.46, 22.7], [3.79, 1.46, 2.07], [5.05, 0.73, 4.14], [3.78, 0.0, 6.2], [3.77, 1.45, 8.28], [5.03, 0.74, 10.31], [3.8, 0.02, 12.36], [5.06, 0.74, 14.45], [3.79, 1.47, 16.51], [3.79, 0.0, 18.58], [5.05, 0.73, 20.64], [3.79, 1.46, 22.7], [5.05, 3.65, 2.07], [6.31, 2.92, 4.13], [5.05, 2.19, 6.2], [5.04, 3.65, 8.26], [6.3, 2.92, 10.31], [5.04, 2.2, 12.38], [6.32, 2.93, 14.45], [5.06, 3.66, 16.51], [5.06, 2.19, 18.58], [6.32, 2.92, 20.64], [5.06, 3.65, 22.7], [5.05, -0.73, 2.07], [6.32, -1.46, 4.13], [5.05, -2.19, 6.19], [5.04, -0.72, 8.26], [6.3, -1.45, 10.31], [5.04, -2.18, 12.38], [6.32, -1.45, 14.45], [5.06, -0.72, 16.51], [5.05, -2.18, 18.58], [6.32, -1.46, 20.64], [5.06, -0.73, 22.7], [6.32, 1.46, 2.07], [7.58, 0.73, 4.13], [6.32, -0.0, 6.19], [6.3, 1.46, 8.25], [7.57, 0.73, 10.31], [6.31, 0.01, 12.38], [7.58, 0.74, 14.44], [6.32, 1.47, 16.51], [6.32, 0.0, 18.58], [7.58, 0.73, 20.64], [6.32, 1.46, 22.7], [7.58, 3.65, 2.07], [8.84, 2.92, 4.13], [7.57, 2.19, 6.19], [7.58, 3.65, 8.25], [8.84, 2.93, 10.3], [7.57, 2.19, 12.38], [8.85, 2.92, 14.46], [7.58, 3.66, 16.52], [7.58, 2.19, 18.58], [8.85, 2.92, 20.64], [7.58, 3.65, 22.7], [7.58, -0.73, 2.07], [8.85, -1.46, 4.13], [7.58, -2.19, 6.19], [7.58, -0.74, 8.25], [8.85, -1.47, 10.31], [7.58, -2.17, 12.37], [8.85, -1.45, 14.45], [7.58, -0.72, 16.51], [7.58, -2.19, 18.58], [8.85, -1.46, 20.64], [7.58, -0.73, 22.7], [8.85, 1.46, 2.07], [10.11, 0.73, 4.13], [8.84, 0.0, 6.19], [8.84, 1.46, 8.25], [10.1, 0.73, 10.31], [8.84, 0.01, 12.38], [10.11, 0.74, 14.45], [8.85, 1.46, 16.51], [8.85, 0.0, 18.58], [10.11, 0.73, 20.64], [8.85, 1.46, 22.7], [10.11, 3.65, 2.07], [11.37, 2.92, 4.13], [10.1, 2.19, 6.19], [10.1, 3.67, 8.27], [11.36, 2.95, 10.31], [10.11, 2.2, 12.37], [11.38, 2.92, 14.45], [10.11, 3.66, 16.51], [10.11, 2.19, 18.58], [11.38, 2.92, 20.64], [10.11, 3.65, 22.7], [10.11, -0.73, 2.07], [11.37, -1.46, 4.14], [10.11, -2.19, 6.2], [10.1, -0.74, 8.26], [11.36, -1.47, 10.31], [10.11, -2.17, 12.36], [11.38, -1.45, 14.45], [10.11, -0.72, 16.51], [10.11, -2.18, 18.58], [11.38, -1.46, 20.64], [10.11, -0.73, 22.7], [11.37, 1.46, 2.07], [12.64, 0.73, 4.13], [11.37, 0.01, 6.19], [11.36, 1.47, 8.25], [12.62, 0.74, 10.31], [11.37, 0.01, 12.38], [12.64, 0.74, 14.45], [11.37, 1.46, 16.51], [11.38, 0.0, 18.58], [12.64, 0.73, 20.64], [11.38, 1.46, 22.7], [13.9, 1.46, 2.07], [15.16, 0.73, 4.13], [13.89, -0.0, 6.19], [13.9, 1.46, 8.25], [15.16, 0.74, 10.3], [13.89, 0.01, 12.38], [15.16, 0.74, 14.46], [13.9, 1.47, 16.51], [13.9, 0.0, 18.58], [15.17, 0.73, 20.64], [13.9, 1.46, 22.7], [1.29, 0.03, 12.31]], "top_of_the_easiest_route_A": [[1.26, 0.0, 0.0], [3.79, 0.0, 0.0], [5.06, 2.19, 0.0], [5.06, -2.19, 0.0], [6.32, 0.0, 0.0], [7.58, 2.19, 0.0], [7.58, -2.19, 0.0], [8.85, 0.0, 0.0], [10.11, 2.19, 0.0], [10.11, -2.19, 0.0], [11.38, 0.0, 0.0], [13.91, 0.0, 0.0], [1.26, 1.46, 2.07], [2.52, 0.74, 4.13], [1.25, 0.0, 6.2], [1.25, 1.46, 8.27], [2.55, 0.76, 10.36], [2.55, 0.76, 14.41], [1.25, 1.46, 16.51], [1.25, 0.0, 18.58], [2.52, 0.74, 20.64], [1.26, 1.46, 22.7], [3.79, 1.46, 2.07], [5.05, 0.74, 4.13], [3.78, 0.01, 6.19], [3.78, 1.47, 8.26], [5.09, 0.72, 10.24], [5.09, 0.72, 14.54], [3.78, 1.47, 16.51], [3.78, 0.01, 18.58], [5.05, 0.74, 20.64], [3.79, 1.46, 22.7], [5.05, 3.65, 2.07], [6.31, 2.92, 4.13], [5.05, 2.2, 6.2], [5.04, 3.66, 8.28], [6.27, 2.92, 10.33], [4.23, 1.16, 12.39], [6.28, 2.92, 14.44], [5.04, 3.66, 16.5], [5.04, 2.2, 18.58], [6.31, 2.92, 20.64], [5.05, 3.65, 22.7], [5.05, -0.73, 2.07], [6.31, -1.46, 4.12], [5.05, -2.19, 6.19], [5.04, -0.73, 8.23], [6.29, -1.46, 10.3], [4.99, -2.15, 12.39], [6.29, -1.46, 14.47], [5.04, -0.73, 16.54], [5.05, -2.19, 18.59], [6.31, -1.46, 20.65], [5.05, -0.73, 22.7], [6.32, 1.46, 2.07], [7.58, 0.73, 4.13], [6.31, 0.0, 6.18], [6.32, 1.47, 8.23], [7.57, 0.75, 10.3], [6.31, -0.0, 12.39], [7.56, 0.75, 14.47], [6.32, 1.47, 16.55], [6.31, 0.0, 18.59], [7.58, 0.73, 20.65], [6.32, 1.46, 22.7], [7.58, 3.65, 2.07], [8.85, 2.92, 4.13], [7.58, 2.19, 6.18], [7.57, 3.65, 8.26], [8.83, 2.93, 10.32], [7.49, 2.21, 12.39], [8.83, 2.92, 14.45], [7.57, 3.65, 16.51], [7.58, 2.2, 18.59], [8.84, 2.92, 20.65], [7.58, 3.65, 22.7], [7.58, -0.73, 2.07], [8.84, -1.46, 4.13], [7.58, -2.19, 6.19], [7.57, -0.72, 8.24], [8.8, -1.43, 10.29], [7.47, -2.17, 12.39], [8.8, -1.43, 14.48], [7.57, -0.72, 16.53], [7.58, -2.19, 18.58], [8.84, -1.46, 20.64], [7.58, -0.73, 22.71], [8.85, 1.46, 2.07], [10.11, 0.74, 4.13], [8.84, 0.0, 6.19], [8.84, 1.46, 8.25], [10.11, 0.74, 10.32], [8.78, 0.09, 12.39], [10.11, 0.74, 14.45], [8.84, 1.46, 16.52], [8.84, 0.0, 18.58], [10.11, 0.74, 20.64], [8.85, 1.46, 22.7], [10.11, 3.65, 2.07], [11.37, 2.92, 4.13], [10.11, 2.2, 6.2], [10.1, 3.66, 8.27], [11.36, 2.95, 10.34], [10.09, 2.22, 12.39], [11.36, 2.96, 14.44], [10.1, 3.66, 16.5], [10.11, 2.2, 18.58], [11.37, 2.92, 20.64], [10.11, 3.65, 22.7], [10.11, -0.73, 2.07], [11.37, -1.46, 4.14], [10.1, -2.18, 6.2], [10.11, -0.72, 8.27], [11.37, -1.48, 10.38], [9.88, -2.03, 12.39], [11.37, -1.48, 14.39], [10.11, -0.73, 16.5], [10.1, -2.18, 18.57], [11.37, -1.46, 20.64], [10.11, -0.73, 22.7], [11.37, 1.46, 2.07], [12.64, 0.73, 4.13], [11.37, 0.0, 6.2], [11.37, 1.47, 8.26], [12.61, 0.74, 10.33], [11.34, 0.01, 12.39], [12.61, 0.74, 14.45], [11.37, 1.47, 16.51], [11.37, 0.0, 18.57], [12.64, 0.73, 20.64], [11.37, 1.46, 22.7], [13.9, 1.46, 2.07], [15.16, 0.73, 4.13], [13.9, 0.0, 6.2], [13.9, 1.46, 8.25], [15.14, 0.73, 10.32], [13.83, -0.01, 12.39], [15.14, 0.73, 14.45], [13.9, 1.46, 16.52], [13.9, 0.0, 18.57], [15.16, 0.73, 20.64], [13.9, 1.46, 22.7], [1.29, 0.02, 12.39]]}, "run_times": ["search for forms and paths on the learned potential PET-MAD, 14 runs (107 to 144 atoms): 2 to 2,228 s each on 8 vCPUs (AMD EPYC, Intel Xeon).", "search for forms and paths on the learned potential PET-MAD, 2 runs (143 to 145 atoms): 494 to 7,386 s each on 16 vCPUs (AMD EPYC).", "force constants on the learned potential PET-MAD, from which DFT's optimiser starts, 8 runs (143 to 144 atoms): 58 to 119 s each on 8 vCPUs (AMD EPYC, Intel Xeon).", "r²SCAN relaxations of forms, paths and saddles in the DFT code, 11 runs (143 to 144 atoms): 17 to 141 s each on one H100.", "r²SCAN single point, with a search for lower electronic states, in the DFT code, 16 runs (107 to 144 atoms): 34 to 52 s each on one H100.", "PBEsol stresses of the perfect crystal, for its lattice, in the DFT code (1 atoms): 4 s on 16 vCPUs (AMD EPYC).", "PBEsol single point, with a search for lower electronic states, in the DFT code, 6 runs (143 to 144 atoms): 23 to 29 s each on one H100.", "RPBE stresses of the perfect crystal, for its lattice, in the DFT code (1 atoms): 5 s on 16 vCPUs (AMD EPYC).", "RPBE single point, with a search for lower electronic states, in the DFT code, 6 runs (143 to 144 atoms): 23 to 25 s each on one H100.", "r²SCAN single point, with a search for lower electronic states, in the DFT code, 2 runs (108 to 144 atoms): 371 to 880 s each on 16 vCPUs (AMD EPYC).", "PBEsol single point, with a search for lower electronic states, in the DFT code (144 atoms): 567 s on 16 vCPUs (AMD EPYC).", "RPBE single point, with a search for lower electronic states, in the DFT code (144 atoms): 441 s on 16 vCPUs (AMD EPYC).", "r²SCAN relaxations of forms, paths and saddles in the DFT code, 7 runs (107 to 108 atoms): 175 to 398 s each on 8 vCPUs (AMD EPYC 9755).", "PBEsol single point, with a search for lower electronic states, in the DFT code, 4 runs (107 to 108 atoms): 311 to 682 s each on 8 vCPUs (AMD EPYC, AMD EPYC 9755).", "RPBE single point, with a search for lower electronic states, in the DFT code, 4 runs (107 to 108 atoms): 339 to 788 s each on 8 vCPUs (AMD EPYC, AMD EPYC 9755)."]}